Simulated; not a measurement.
{"property": "local vibrational modes of a defect", "host": "α-Al₂O₃", "formula": "Al2O3", "defect": "C on a site of Al paired with Ga on a site of Al", "symbol": "C_Al–Ga_Al", "charge": "+1", "space_group_of_the_host": "R-3c", "series": ["Local modes of C on a site of Al paired with another defect, in α-Al₂O₃", "Local modes of C_Al–Ga_Al in α-Al₂O₃, by charge", "Local modes of C_Al–Ga_Al(+1) across hosts"], "method": "Every value is calculated by DFT, and not measured, in the plane-wave PAW program VASP 6.6.1, and is in the meta-GGA r²SCAN unless it's under another method's name. The cell has 80 sites, on the lattice of r²SCAN in our DFT code, with one mean-value k-point, a cutoff of 500 eV and the PAW files Al, C_GW_new, Ga_d_GW and O_GW_new. Its charge has a uniform background, and its forces no correction for that. Each run began with a rough one in PBEsol, from neutral atoms, whose mismatch in charge can set off a BRMIX warning there. The form and spin that it starts from were the lowest at this charge in HSE06, in a search of many sites, shapes and spins in our DFT code, on an earlier build, in which this charge is stable for some Fermi levels. That leaves out states whose carrier spreads into the host's bands. Such a search misses a lower form in about 4% of cases. r²SCAN relaxed that start, and moved the light atom (C#1) by ±0.02 Å along three axes. The other force constants began as the perfect supercell's in r²SCAN, with guessed springs for new bonds. Those that a local mode needs were then calculated, by further moves along it, until at least 95% of it lay along calculated moves. That analysis is by our own code. To compare methods, the screened hybrid HSE06 and the GGAs PBEsol and RPBE were each set to relax the defect in that cell, and to move it there along the highest of those modes, up to three (only the highest of a degenerate set), allowing for a small change in their shape. All keep that one lattice. Each method's own would change its values. There is no dispersion term, spin–orbit coupling, temperature or zero-point expansion of the lattice.", "lab_check": "For modes of heavier atoms, r²SCAN passed a check against 45 measured lines in semiconductors, with none in an oxide. It found no mode for one. Its harmonic values of the rest were 2.0% off on average and 9% at worst, and its changes between defects in one host were 8% off, with the right sign in 269 of the 270 that were over 3%. HSE06 was about 2% off, and PBEsol and RPBE 3 to 4% too low. Over both H and heavier atoms, 45 isotope shifts were 4.6% off. Most of the measured lines were read in abstracts, reviews and tables, and no mode in a gap of the host's bands was among them.", "known_error": "In 95 defects in oxides, nitrides and other crystals with wide gaps, a cell of about twice this size changed local modes by 0.5% on average and 2.6% at most, but for one that relaxed otherwise. A 2×2×2 k-mesh changed those of about 120 defects by 0.2% on average and 3% at most. Harder PAW files at 950 eV changed 115 defects' modes by 0.5% on average and 7% at most. Moving every atom changed three defects' by at most 0.2%. A mode near a band's edge can count as local in one cell and not in another, and one can be missed if it's weakly localised, above all in a gap, or if it lies mostly on a displaced neighbour. Under 1,000 cm⁻¹ HSE06's values, which come from its forces, are now and then rough. ", "definitions": "A local mode here lies outside the perfect crystal's phonon bands (over 1% above their top, or in a gap and 2.5% clear of them), and has at least 30% of its kinetic energy on the light atoms and their neighbours. The defect's other atoms may have modes of their own, which are given apart, and only where they were calculated and lie over 2% above the bands. The point group is that of the atoms within about 3 Å of the defect, to 0.05 Å. Modes that it makes degenerate are given as one, at their mean, since the cell's shape and its k-points can split them, and can lower the point group too. Wavenumbers are harmonic unless they're called anharmonic, and are for each element's commonest isotope. Whether a mode shows in infrared absorption or Raman scattering isn't calculated. A light atom's force constants and own wavenumbers are with every other atom held, along its three principal axes, and aren't lines of a spectrum. Its quartiles are those of the wavenumbers among which its kinetic energy along that axis is shared once all atoms move. Inside the host's bands these are rough, since they rest mostly on the perfect crystal's force constants, and are no sharp lines. A small v is a vacancy.", "structure_in_r²SCAN": {"shape": "One C lies 0.85 Å from a 6-fold site of Al, with 3 O at 1.29 to 1.30 Å. One Ga lies on a 6-fold site of Al, with 6 O at 1.81 to 2.33 Å. Those two atoms are 3.10 Å apart.", "point_group": "C1", "atoms_Å": {"C#1": "0.000 0.000 0.000", "O#2": "0.644 1.121 0.044", "O#3": "0.655 -1.121 0.016", "O#4": "-1.300 -0.003 0.022", "Ga#5": "-0.075 2.724 -1.486"}, "largest_force_left_eV/Å": 0.009}, "electrons_in_r²SCAN": {"net_spin_μB": 0, "least_gap_within_one_spin_at_the_k_point_eV": 4.31, "energies_of_other_net_spins_above_it_unrelaxed_eV": {"2 μB": 4.83}}, "top_of_the_host's_phonon_bands_in_r²SCAN": "877 cm⁻¹, from the force constants of a perfect cell of 190 sites. Those lack the long-range field of the longest longitudinal optical waves, which may lie higher, or in a gap. Without that field a gap among the optical bands can also close, and a mode in it then isn't listed.", "local_modes": [{"r²SCAN_wavenumber_cm⁻¹": 1407, "degeneracy": 1, "lies": "60% above the host's phonon bands", "shares_of_its_kinetic_energy": {"C#1": 0.75, "O#2": 0.14, "O#3": 0.06}, "moves_for_a_longest_of_1": {"C#1": "-0.34 -0.94 -0.01", "O#2": "0.19 0.33 0.01", "O#3": "-0.05 0.24 0.00", "O#4": "0.11 0.08 0.01"}, "changes_of_bonds_with_those_moves": {"C#1–O#2": 1.37, "C#1–O#3": -0.87, "C#1–O#4": -0.45}, "direction_of_C#1's_move": "89° from the c axis", "isotopes_in_r²SCAN": [{"change": "¹³C in place of ¹²C at C#1", "wavenumber_cm⁻¹": 1366, "shift_cm⁻¹": -41.3}, {"change": "¹⁸O in place of ¹⁶O at O#2", "wavenumber_cm⁻¹": 1397, "shift_cm⁻¹": -9.7}], "by_method_cm⁻¹": {"r²SCAN": 1407, "HSE06": 1450, "PBEsol": 1402, "RPBE": 1387, "r²SCAN with harder PAW files at 950 eV": 1411}, "methods'_range_as_%_of_their_mean": 4.5}, {"r²SCAN_wavenumber_cm⁻¹": 1394, "degeneracy": 1, "lies": "59% above the host's phonon bands", "shares_of_its_kinetic_energy": {"C#1": 0.75, "O#4": 0.12, "O#3": 0.09}, "moves_for_a_longest_of_1": {"C#1": "0.94 -0.34 0.00", "O#2": "-0.12 -0.02 -0.01", "O#3": "-0.18 0.23 0.00", "O#4": "-0.34 0.05 0.00"}, "changes_of_bonds_with_those_moves": {"C#1–O#2": -0.25, "C#1–O#3": -1.06, "C#1–O#4": 1.28}, "direction_of_C#1's_move": "90° from the c axis", "isotopes_in_r²SCAN": [{"change": "¹³C in place of ¹²C at C#1", "wavenumber_cm⁻¹": 1353, "shift_cm⁻¹": -40.9}], "by_method_cm⁻¹": {"r²SCAN": 1394, "HSE06": 1438, "PBEsol": 1383, "RPBE": 1368, "r²SCAN with harder PAW files at 950 eV": 1396}, "methods'_range_as_%_of_their_mean": 4.9}, {"r²SCAN_wavenumber_cm⁻¹": 1048, "degeneracy": 1, "lies": "19% above the host's phonon bands", "motion": "It's mostly a motion of other atoms, with under a tenth of its kinetic energy on C#1.", "shares_of_its_kinetic_energy": {"O#3": 0.33, "O#4": 0.33, "O#2": 0.33}, "moves_for_a_longest_of_1": {"C#1": "0.04 0.03 -0.05", "O#2": "0.51 0.85 0.06", "O#3": "0.46 -0.89 0.04", "O#4": "-1.00 0.01 0.04"}, "changes_of_bonds_with_those_moves": {"C#1–O#2": 0.95, "C#1–O#3": 1.01, "C#1–O#4": 1.04}, "by_method_cm⁻¹": {"r²SCAN": 1048, "HSE06": 1078, "PBEsol": 1034, "RPBE": 1029, "r²SCAN with harder PAW files at 950 eV": 1050}, "methods'_range_as_%_of_their_mean": 4.7}], "light_atoms_in_r²SCAN": [{"atom": "C#1", "neighbours_Å": {"O#2": 1.294, "O#3": 1.299, "O#4": 1.3}, "principal_axes": [{"axis": "-0.36 -0.93 -0.01", "force_constant_eV/Å²": 67.8, "own_wavenumber_cm⁻¹": 1240, "quartiles_cm⁻¹": [1410, 1410, 1410]}, {"axis": "-0.93 0.36 0.00", "force_constant_eV/Å²": 66.5, "own_wavenumber_cm⁻¹": 1228, "quartiles_cm⁻¹": [1390, 1390, 1390]}, {"axis": "0.00 -0.01 1.00", "force_constant_eV/Å²": 22.8, "own_wavenumber_cm⁻¹": 719, "quartiles_cm⁻¹": [600, 800, 830]}]}], "bonds_by_method_Å": {"mean from C#1 to O#2, O#3 and O#4": {"r²SCAN": 1.298, "HSE06": 1.291, "PBEsol": 1.301, "RPBE": 1.305, "r²SCAN with harder PAW files at 950 eV": 1.296}}, "host_crystal": {"primitive_cell_Å": ["-4.7596 0.0000 0.0000", "2.3798 -4.1219 0.0000", "-2.3798 1.3740 4.3321"], "supercell_matrices": {"80 sites": [[-2, -2, 0], [-2, 0, 0], [0, 0, -2]]}}, "run_times": ["r²SCAN relaxation, force constants and local modes, in VASP, in the small cell (80 atoms): 1,610 s on 16 vCPUs (AMD EPYC).", "HSE06 relaxation and displacements, in VASP, in the small cell (80 atoms): 1,238 s on 16 vCPUs (Intel Xeon).", "PBEsol relaxation and displacements, in VASP, in the small cell (80 atoms): 275 s on 16 vCPUs (AMD EPYC).", "RPBE relaxation and displacements, in VASP, in the small cell (80 atoms): 294 s on 16 vCPUs (AMD EPYC).", "r²SCAN relaxation and displacements, in VASP, in the small cell, with harder PAW files at 950 eV (80 atoms): 1,722 s on 16 vCPUs (AMD EPYC).", "r²SCAN single point at another spin, in VASP, in the small cell (80 atoms): 254 s on 16 vCPUs (AMD EPYC)."]}